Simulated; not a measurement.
{"series": "Local modes of As_Si–H_i(0) across hosts", "what_changes": "the host", "about": "These values are gathered from the members' own records, and the series may have further members that aren't given here. A pair of members is compared in the methods that have both. The methods disagree on it if two put it in opposite orders, each by more than any stated margin, and it's otherwise too close to tell if one is within that margin. Signs are counted likewise. A percentage is null where the mean size is within the margin. Agreement between methods doesn't show that they're right.", "quantities": [{"quantity": "the harmonic wavenumber of the highest local vibrational mode of the defect's light atoms and their neighbours, in cm⁻¹", "methods_and_checks": ["Plane-wave PAW DFT in VASP, by finite displacements, in cells of 64 to 224 sites. Each method relaxes the defect itself, on one fixed lattice. A mode counts as local only outside the host's phonon bands, so a defect with none may still vibrate faster than one whose mode lies in a gap between them. Another method's value is for the mode that is highest in r²SCAN, though it may not be that method's own highest. It's r²SCAN's value times their ratio, which may be from a smaller cell or fewer k-points. A small v is a vacancy. For modes of H, r²SCAN passed a check against 43 measured lines, mostly stretches, in Si, Ge, III–V and II–VI compounds and oxides. Taking the anharmonic fundamental where one is given, it was 3.3% off on average and 12% at worst, and its changes between defects in one host were 15% off, with the right sign in all 61 that were over 3%. Ten of those stretches have only a harmonic value, which was 5% too high on average. With the same anharmonic shifts, HSE06 was about 4% off (mostly too high), PBEsol 6% (mostly too low) and RPBE 3%."], "members": [{"member": "4H-SiC", "note": "In r²SCAN it lies 56% above the host's phonon bands. The light atom with the largest share is H (95%), which is nearest to Si at 1.79 Å and Si at 1.81 Å.", "r²SCAN": 1495.0, "HSE06": 1506.0, "PBEsol": 1455.0, "RPBE": 1465.0}, {"member": "α-quartz SiO₂", "note": "In r²SCAN it lies 192% above the host's phonon bands. The light atom with the largest share is H (94%), which is nearest to O at 0.97 Å.", "r²SCAN": 3581.0, "HSE06": 3643.0, "PBEsol": 3328.0, "RPBE": 3480.0}], "agreement": {"margin": 10.0, "all methods": {"on_each_member's_sign": {"agree": 2, "disagree": 0}, "on_each_pair's_order": {"agree": 1, "disagree": 0}}, "HSE06 against r²SCAN": {"on_each_member's_sign": {"agree": 2, "disagree": 0}, "on_each_pair's_order": {"agree": 1, "disagree": 0}, "mean_difference": 36.5, "mean_absolute_difference_as_percent_of_the_mean_size": 1.4, "mean_absolute_difference_in_changes_between_members_as_percent_of_their_mean_size": 2.4}, "PBEsol against r²SCAN": {"on_each_member's_sign": {"agree": 2, "disagree": 0}, "on_each_pair's_order": {"agree": 1, "disagree": 0}, "mean_difference": -146.0, "mean_absolute_difference_as_percent_of_the_mean_size": 5.8, "mean_absolute_difference_in_changes_between_members_as_percent_of_their_mean_size": 10.2}, "RPBE against r²SCAN": {"on_each_member's_sign": {"agree": 2, "disagree": 0}, "on_each_pair's_order": {"agree": 1, "disagree": 0}, "mean_difference": -65.5, "mean_absolute_difference_as_percent_of_the_mean_size": 2.6, "mean_absolute_difference_in_changes_between_members_as_percent_of_their_mean_size": 3.4}}}]}